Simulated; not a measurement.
{"property": "local vibrational modes of a defect", "host": "4H-SiC", "formula": "SiC", "defect": "Ti on a site of Si paired with an interstitial H", "symbol": "Ti_Si–H_i", "charge": "+1", "space_group_of_the_host": "P6_3mc", "series": ["Local modes of an interstitial H paired with another defect, in 4H-SiC", "Local modes of Ti_Si–H_i in 4H-SiC, by charge", "Local modes of Ti_Si–H_i(+1) across hosts"], "method": "Every value is calculated by DFT, and not measured, in the plane-wave PAW program VASP 6.6.1, and is in the meta-GGA r²SCAN unless it's under another method's name. The cell has 96 sites, on the lattice of r²SCAN in our DFT code, with one mean-value k-point, a cutoff of 500 eV and the PAW files C_GW_new, H_GW, Si and Ti_sv_GW. Its charge has a uniform background, and its forces no correction for that. Each run began with a rough one in PBEsol, from neutral atoms, whose mismatch in charge can set off a BRMIX warning there. The form and spin that it starts from were the lowest at this charge in HSE06, in a search of many sites, shapes and spins in our DFT code, on an earlier build, in which this charge is stable for some Fermi levels. That leaves out states whose carrier spreads into the host's bands. Such a search misses a lower form in about 4% of cases. r²SCAN relaxed that start, and moved the light atom (H#1) by ±0.02 Å along three axes. The other force constants began as the perfect supercell's in r²SCAN, with guessed springs for new bonds. Those that a local mode needs were then calculated, by further moves along it, until at least 95% of it lay along calculated moves. That analysis is by our own code. To compare methods, the screened hybrid HSE06 and the GGAs PBEsol and RPBE were each set to relax the defect in that cell, and to move it there along the highest of those modes, up to three (only the highest of a degenerate set), allowing for a small change in their shape. All keep that one lattice. Each method's own would change its values. A stretch's anharmonic levels solve Schrödinger's equation on r²SCAN's curve along that mode alone. That leaves out its coupling to bends, rotation and the neighbours' own motion, which matters most for H between two atoms or in a strong hydrogen bond. There is no dispersion term, spin–orbit coupling, temperature or zero-point expansion of the lattice.", "lab_check": "For modes of H, r²SCAN passed a check against 43 measured lines, mostly stretches, in Si, Ge, III–V and II–VI compounds and oxides. Taking the anharmonic fundamental where one is given, it was 3.3% off on average and 12% at worst, and its changes between defects in one host were 15% off, with the right sign in all 61 that were over 3%. Ten of those stretches have only a harmonic value, which was 5% too high on average. With the same anharmonic shifts, HSE06 was about 4% off (mostly too high), PBEsol 6% (mostly too low) and RPBE 3%. Over both H and heavier atoms, 45 isotope shifts were 4.6% off. Most of the measured lines were read in abstracts, reviews and tables, and no mode in a gap of the host's bands was among them.", "known_error": "In 95 defects in oxides, nitrides and other crystals with wide gaps, a cell of about twice this size changed local modes by 0.5% on average and 2.6% at most, but for one that relaxed otherwise. A 2×2×2 k-mesh changed those of about 120 defects by 0.2% on average and 3% at most. Harder PAW files at 950 eV changed 115 defects' modes by 0.5% on average and 7% at most. Moving every atom changed three defects' by at most 0.2%. A mode near a band's edge can count as local in one cell and not in another, and one can be missed if it's weakly localised, above all in a gap, or if it lies mostly on a displaced neighbour. Under 1,000 cm⁻¹ HSE06's values, which come from its forces, are now and then rough. ", "definitions": "A local mode here lies outside the perfect crystal's phonon bands (over 1% above their top, or in a gap and 2.5% clear of them), and has at least 30% of its kinetic energy on the light atoms and their neighbours. The defect's other atoms may have modes of their own, which are given apart, and only where they were calculated and lie over 2% above the bands. The point group is that of the atoms within about 3 Å of the defect, to 0.05 Å. Modes that it makes degenerate are given as one, at their mean, since the cell's shape and its k-points can split them, and can lower the point group too. Wavenumbers are harmonic unless they're called anharmonic, and are for each element's commonest isotope. Whether a mode shows in infrared absorption or Raman scattering isn't calculated. A light atom's force constants and own wavenumbers are with every other atom held, along its three principal axes, and aren't lines of a spectrum. Its quartiles are those of the wavenumbers among which its kinetic energy along that axis is shared once all atoms move. Inside the host's bands these are rough, since they rest mostly on the perfect crystal's force constants, and are no sharp lines. A small v is a vacancy.", "notes": ["PBEsol has no value for a mode that may mix strongly with others in that method, or that it found unstable.", "RPBE has no value for a mode that may mix strongly with others in that method, or that it found unstable."], "structure_in_r²SCAN": {"shape": "One Ti lies 0.86 Å from a 4-fold site of Si, with 1 H at 1.87 Å, 4 C at 1.96 to 2.16 Å and 3 Si at 2.56 to 2.57 Å. One H lies between the sites, with 1 C at 1.08 Å. Those two atoms are 1.87 Å apart.", "point_group": "Cs", "atoms_Å": {"H#1": "0.000 0.000 0.000", "C#2": "-0.221 0.113 1.053", "Ti#3": "-0.255 0.132 -1.852", "Si#4": "1.333 1.027 1.564"}, "largest_force_left_eV/Å": 0.003}, "electrons_in_r²SCAN": {"net_spin_μB": 0, "least_gap_within_one_spin_at_the_k_point_eV": 2.52, "energies_of_other_net_spins_above_it_unrelaxed_eV": {"2 μB": 2.54}}, "top_of_the_host's_phonon_bands_in_r²SCAN": "956 cm⁻¹, from the force constants of a perfect cell of 160 sites. Those lack the long-range field of the longest longitudinal optical waves, which may lie higher, or in a gap. Without that field a gap among the optical bands can also close, and a mode in it then isn't listed.", "local_modes": [{"r²SCAN_wavenumber_cm⁻¹": 3257, "degeneracy": 1, "lies": "241% above the host's phonon bands", "motion": "It mainly stretches C#2–H#1.", "shares_of_its_kinetic_energy": {"H#1": 0.94, "C#2": 0.06}, "moves_for_a_longest_of_1": {"H#1": "0.14 -0.07 -0.99", "C#2": "-0.01 0.01 0.07"}, "changes_of_bonds_with_those_moves": {"H#1–C#2": 1.07, "H#1–Ti#3": -0.96}, "direction_of_H#1's_move": "9° from the c axis", "isotopes_in_r²SCAN": [{"change": "D in place of H at H#1", "wavenumber_cm⁻¹": 2372, "shift_cm⁻¹": -885.4, "ratio_of_H's_to_D's": 1.373}, {"change": "¹³C in place of ¹²C at C#2", "wavenumber_cm⁻¹": 3250, "shift_cm⁻¹": -7.2}], "anharmonic_in_r²SCAN": {"fundamental_cm⁻¹": "not given, as the stretch pulls on the neighbours too hard for one coordinate to describe it, which makes its harmonic value rough too", "change_in_C#2–H#1_in_Å_and_energy_in_eV": ["-0.268 2.198", "-0.134 0.416", "0.000 0.000", "0.134 0.264", "0.268 0.884", "0.401 1.725"]}, "by_method_cm⁻¹": {"r²SCAN": 3257, "HSE06": 3258, "PBEsol": 3002, "RPBE": 3104}, "methods'_range_as_%_of_their_mean": 8.1}, {"r²SCAN_wavenumber_cm⁻¹": 718, "degeneracy": 1, "lies": "in the gap between the host's phonon bands, from 627 to 740 cm⁻¹", "shares_of_its_kinetic_energy": {"C#2": 0.35, "H#1": 0.22, "Si#4": 0.07}, "moves_for_a_longest_of_1": {"H#1": "0.85 -0.38 0.37", "C#2": "0.16 -0.08 0.32", "Si#4": "-0.07 -0.03 -0.07"}, "changes_of_bonds_with_those_moves": {"H#1–C#2": 0.12, "H#1–Ti#3": 0.54}, "direction_of_H#1's_move": "68° from the c axis", "isotopes_in_r²SCAN": [{"change": "D in place of H at H#1", "no_value": "It then mixes with other modes, or no longer counts as local."}, {"change": "¹³C in place of ¹²C at C#2", "wavenumber_cm⁻¹": 708, "shift_cm⁻¹": -10.2}], "by_method_cm⁻¹": {"r²SCAN": 718, "HSE06": 730}, "methods'_range_as_%_of_their_mean": 1.6}], "light_atoms_in_r²SCAN": [{"atom": "H#1", "neighbours_Å": {"C#2": 1.082, "Ti#3": 1.874}, "angle_between_them_°": 158, "principal_axes": [{"axis": "-0.13 0.07 0.99", "force_constant_eV/Å²": 37.1, "own_wavenumber_cm⁻¹": 3165, "quartiles_cm⁻¹": [3260, 3260, 3260]}, {"axis": "0.93 -0.35 0.15", "force_constant_eV/Å²": 1.36, "own_wavenumber_cm⁻¹": 606, "quartiles_cm⁻¹": [340, 620, 720]}, {"axis": "-0.36 -0.93 0.02", "force_constant_eV/Å²": 1.0, "own_wavenumber_cm⁻¹": 518, "quartiles_cm⁻¹": [340, 570, 620]}], "harmonic_zero_point_energy_saved_by_D_meV": 75}], "bonds_by_method_Å": {"H#1–C#2": {"r²SCAN": 1.082, "HSE06": 1.084, "PBEsol": 1.107, "RPBE": 1.094}}, "host_crystal": {"primitive_cell_Å": ["3.0779 0.0000 0.0000", "-1.5390 2.6655 0.0000", "0.0000 0.0000 10.0772"], "supercell_matrices": {"96 sites": [[4, 2, 0], [-2, 2, 0], [1, 2, 1]]}}, "run_times": ["r²SCAN relaxation, force constants and local modes, in VASP, in the small cell (97 atoms): 3,282 s on 16 vCPUs (AMD EPYC).", "HSE06 relaxation and displacements, in VASP, in the small cell (97 atoms): 1,294 s on 32 vCPUs (Intel Xeon).", "PBEsol relaxation and displacements, in VASP, in the small cell (97 atoms): 440 s on 16 vCPUs (AMD EPYC).", "RPBE relaxation and displacements, in VASP, in the small cell (97 atoms): 586 s on 16 vCPUs (AMD EPYC).", "r²SCAN single point at another spin, in VASP, in the small cell (97 atoms): 139 s on 16 vCPUs (Intel Xeon)."]}